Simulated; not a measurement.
{"formula": "Sc5GaSb2", "space_group": "I4/mcm", "property": "magnetic ground state among collinear orders", "method": {"name": "r²SCAN", "program": "dft", "known_error": "On metals with no moment on V to Ni or in an f shell in our tests, it told rightly whether a magnet has a net moment or is an antiferromagnet in 4 of 7, gave moments to 7 of 18 that have no magnetic order, and made weak magnets' moments several times too large. Its competing phases and elements may have used any of our builds. Put on one zero, their energies agreed within 0.13 meV per atom in nine of ten, but about one magnetic run in fifty ended in another state."}, "notes": ["The moments are spins alone, and a site's is that within a sphere whose radius is about 0.4 of its atom's shortest bond.", "A label such as Sc1 counts that element's sites, in the structure's order.", "The values with spin–orbit coupling rest on a further run, with no atom moved and the spins started along c. All the others leave it out.", "The polarisation is averaged over about 0.1 eV.", "r²SCAN can give a metal moments that are too large, or that the real one lacks, and can choose the wrong order."], "caution": "Some of these results are doubtful; see the notes after them.", "values": {"magnetic_order": "ferromagnetic", "kind_of_order_is_decided_in_this_method": true, "net_moment_μB_per_formula_unit": 4.01, "magnetisation_T": 0.27, "site_moments_μB": {"Sc1": 0.54, "Sc2": 0.45, "Ga": -0.06, "Sb": -0.05}, "spin_polarisation_at_fermi_level_percent": 18, "with_spin_orbit": {"sizes_of_spin_moments_μB": {"Sc": {"from": 0.45, "to": 0.55}}, "net_spin_moment_μB_per_formula_unit": 4.05}, "without_it_on_the_same_k_points": {"sizes_of_spin_moments_μB": {"Sc": {"from": 0.45, "to": 0.55}}, "net_spin_moment_μB_per_formula_unit": 4.05}, "list_of_orders": [{"order": "parallel spins", "energy_meV_per_magnetic_atom": 0}, {"order": "parallel spins (0.4 μB on only 4/5 of the Sc)", "energy_meV_per_magnetic_atom": 12.3}, {"order": "spins opposed in none of the Sc2–Sc2 pairs at 3.32 Å and all at 3.55 Å (0.3 μB on only 3/5 of the Sc)", "energy_meV_per_magnetic_atom": 26}, {"order": "spins opposed in none of the Sc2–Sc2 pairs at 3.32 Å, all at 3.55 Å and all at 5.63 Å (0.2 μB on Sc)", "energy_meV_per_magnetic_atom": 29}]}, "structure": {"cell": {"a": 11.131, "c": 5.687}, "sites": [["Sc", "4b", 0, 0.5, 0.25], ["Sc", "16k", 0.0767, 0.2118, 0], ["Ga", "4a", 0, 0, 0.25], ["Sb", "8h", 0.1615, 0.6615, 0]], "relaxed_in": "r²SCAN", "starting_structure": "a guess, made by putting other elements into another crystal's structure, and relaxing or resizing it with learned potentials"}, "ground_state": {"method": "r²SCAN", "program": "dft", "energy_above_hull_meV_per_atom": 0}, "notes_on_the_results": {"notes": ["By their coarse meshes of k-points, the list's energies can be several meV off.", "This is the lowest state found from 12 collinear starts. The list's distances and energies, per Sc, are from rougher runs with fewer k-points, on the structure relaxed from parallel spins. With the two compared states relaxed and with the full k-points, the best other state lies 23 meV per Sc higher. The list leaves out further states, from +35 up."]}}